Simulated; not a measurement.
{"formula": "Y3Pd2Zn3", "space_group": "P-62m", "property": "Bader charges", "method": {"name": "r²SCAN, with Bader's analysis of the density", "program": "our DFT code", "known_error": "In our tests on over 100 crystals, our DFT code's and VASP's mean charges of an element differed by 0.01 e in the median, and by about 0.3 e at most, in perchlorates, where our DFT code's match a calculation with all the electrons."}, "notes": ["A Bader charge is not an oxidation state: in a salt it's usually smaller, and in an alloy it also counts how the atoms share the space.", "Our own script averages the atoms' charges, and gives any maximum of the density on a bond between two like atoms of a non-metal or metalloid to those atoms.", "Electrons between the atoms, as in an electride, count as an atom's unless the density has a maximum there."], "values": {"mean_charges_e": {"Y": 1.63, "Pd": -1.53, "Zn": -0.61}, "mean_basin_volumes_Å3": {"Y": 16.1, "Pd": 25.3, "Zn": 22.9}}, "structure": {"cell": {"a": 7.139, "c": 3.796}, "sites": [["Y", "3f", 0.3982, 0, 0], ["Pd", "2d", "1/3", "2/3", 0.5], ["Zn", "3g", 0.77, 0, 0.5]], "relaxed_in": "r²SCAN", "starting_structure": "a guess, made by putting other elements into a known structure and scaling its cell"}, "ground_state": {"method": "r²SCAN", "program": "our DFT code", "energy_above_hull_meV_per_atom": 86, "magnetic_order": "none"}, "run_times": {"this_property": ["Our DFT code, r²SCAN single point with Bader charges (8 atoms, 637 k-points): 26 s on 4 vCPUs (AMD EPYC)."]}}